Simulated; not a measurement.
{"material": "P4/mmm FePt(101) on Pmn2₁ Te₂SO₇(110)", "family": "metals on semiconductors and insulators", "design": {"substrate": "Te2SO7", "film": "FePt", "fit": 1}, "method": "One abrupt interface between two stoichiometric slabs in vacuum, at 0 K, with the film strained to the substrate. Indices are on the axes of each space group's standard setting. Each crystal was relaxed beforehand in r²SCAN+rVV10 in VASP. The learned potential PET-MAD ranked its faces and endings, and with D3 chose the arrangement, and but for magnetic metals and some other magnets set the film's thinning and inner displacements and each slab's far face, which DFT holds as they are. r²SCAN+rVV10 in our DFT code (PAW, 480 eV, dipole correction) relaxed up to 6 Å on each side of the interface, and the same atoms of each slab alone, for up to three pairs of endings. The values are those of the pair with the highest work of separation less the cost of its two cuts, which is the potential's less what the bare slabs gain in DFT. Band edges are those of the unstrained bulk crystals in HSE06, plus any spin–orbit shift from r²SCAN in VASP, lined up by the atoms' potentials in each slab's middle, and followed to the interface along any field there.", "check_against_measurements": {"summary": "The barriers were compared with published measurements on 249 pairs, whatever face was measured and with a pair's two barriers related by its measured gap, and were 0.45 eV off for electrons and 0.53 for holes (root mean square), with the largest misses on wide gaps. Their differences between two substrates under one metal beat predicting none, though for electrons only narrowly without the gaps of over 5 eV, but those between two metals on one substrate didn't: they were 0.44 eV off against 0.38, though 70% of those measured at 0.2 eV or more had the right sign. The works were compared with those of 62 pairs, mostly from liquid drops on ceramics or glass and then raised by 28% (the median by which the solid metals' calculated surface energies exceed their liquids' measured surface tensions), and were 0.76 J/m² too high on average, most of all on nitrides, SiC and diamond, and their differences were worse than predicting none (1.04 against 0.54 J/m²). The dipole is unchecked. Where two metals' barriers were calculated to differ by 0.65 eV or more, the measured difference was typically a third of that, so a ranking of metals is the calculation's, and may not hold in real contacts. The 25 electron barriers that were calculated at 0.6 eV or less, with 1.5 eV or more for holes, were 0.5 eV too low on average. About a fifth of the library was added after this comparison: most of its magnets, ordered alloys and semimetals, every crystal of over 24 atoms, and those with Pr, Nd or a noble gas. Eleven electron barriers with those metals, seven of them Cr's, were then 0.77 eV off, or 0.43 without Cr on BN, which was 2.2 eV too low. Three more were stopped unfinished.", "properties": {"electron barrier": {"bar": "missed, with an error in a change of substrate of 0.63 eV, against a bar of 0.40 and 1.31 for predicting no change", "least_change_taken_as_resolved": "0.65 eV"}, "hole barrier": {"bar": "missed, with an error in a change of substrate of 0.80 eV, against a bar of 0.40 and 1.71 for predicting no change", "least_change_taken_as_resolved": "0.8 eV"}}, "failed": {"a barrier's change between two metals on one substrate": "an error of 0.44 eV, against a bar of 0.40 and 0.38 for predicting no change", "work of separation": "an error in a change of 1.04 J/m², against a bar of 0.45 and 0.54 for predicting no change"}}, "known_limit": "Against measurements of liquid metals on crystals with a gap, this method's works of separation did worse than predicting no change. They are those of ideal, clean faces, and can be many times the measured ones, above all on diamond, SiC and nitrides.", "warnings": ["Nothing tests how far the two crystals would react in time, or whether this interface could be grown. Other faces, endings or oxygen contents can give very different values."], "substrate": {"formula": "Te2SO7", "space_group": "Pmn2_1", "lattice_lengths_A": [8.824, 6.931, 4.598], "face": "(110)", "cells_in_the_ending": 1, "outer_planes_before_relaxing": "O₂, O at 0.5 Å, TeS at 1.0 Å, TeO₂ at 1.6 Å", "on_the_relaxed_bare_face": "each element's outermost atom lies at a depth of 0.0 Å for O, 0.9 Å for Te and 1.3 Å for S", "hse06_gap_eV": 4.83, "r2scan_rvv10_gap_without_spin_orbit_coupling_eV": 4.11, "spin_orbit_coupling_included": true, "bare_ionisation_energy_eV": 8.31, "bare_electron_affinity_eV": 3.49}, "film": {"formula": "FePt", "space_group": "P4/mmm", "lattice_lengths_A": [2.727, 2.727, 3.709], "face": "(101)", "cells_in_the_ending": 1, "outer_planes_before_relaxing": "FePt, FePt at 2.2 Å", "on_the_relaxed_bare_face": "each element's outermost atom lies at a depth of 0.0 Å for Fe and 0.3 Å for Pt", "note": "The lattice lengths are the unstrained crystal's, and the bare levels the strained film's.", "bare_work_function_eV": 4.79}, "fit": "4 cells of FePt(101) on 1 of Te₂SO₇(110), with [10-1] along [001], in 51.6 Å² and 128 atoms; the film is strained by +2.9% and −0.1% in the plane and −1.5% along its normal", "values": {"electron_barrier_eV": 2.27, "hole_barrier_eV": 2.56, "work_of_separation_J_per_m2": 1.1, "shortest_distance_across_A": 1.84, "interface_dipole_eV": -0.97}, "standard_errors": {}, "definitions": {"electron_barrier_eV": "The substrate's conduction edge less the Fermi level.", "hole_barrier_eV": "The Fermi level less the substrate's valence edge.", "work_of_separation_J_per_m2": "The energy to part the interface into two relaxed slabs, with the film still strained.", "shortest_distance_across_A": "The shortest distance between an atom of the substrate and one of the film.", "interface_dipole_eV": "How far joining raises the film's levels against the substrate's, from where a common vacuum level puts them."}, "search": ["the learned potential PET-MAD, with D3's dispersion, relaxed 32 placings, and has a work of separation of 1.40 J/m² for this one", "Te₂SO₇ ends, before relaxing and in one cell of its face, in O₂, O at 0.5 Å, TeS at 1.0 Å, TeO₂ at 1.6 Å", "FePt ends, before relaxing and in one cell of its face, in FePt, FePt at 2.2 Å", "FePt's (101) is (111) on the fcc-like axes that are often used for it", "the potential has no spin, and was given Cr in place of Fe", "in the search, ferromagnetic FePt kept its bulk's structure throughout"], "other_endings": [], "bonding": "shortest distance across 1.84 Å (Fe–O, the film's atom first); contacts within 1.17 times their covalent radii and 0.7 Å of both atoms' shortest: Fe–O 3.9 per nm² at 1.84–2.00 Å, Pt–O 1.9 per nm² at 2.34 Å, Pt–Te 3.9 per nm² at 2.58–3.19 Å", "structure": {"cell_A": [[4.598, 0.0, 0.0], [0.0, 11.221, 0.0], [0.0, 0.0, 48.0]], "symbols": "O O O Te S O Te O O O O O O Te O S Te O O O O O O Te S O Te O O O O O O Te O S Te O O O O O O Te S O Te O O O O O O Te O S Te O O O O O O Te S O Te O O O O O O Te O S Te O O O Fe Pt Fe Pt Fe Pt Fe Pt Fe Pt Fe Pt Fe Pt Fe Pt Fe Pt Fe Pt Fe Pt Fe Pt Fe Pt Fe Pt Fe Pt Fe Pt Fe Pt Fe Pt Fe Pt Fe Pt Fe Pt Fe Pt Fe Pt Fe Pt", "substrate_atoms": 80, "positions_from_the_learned_potential_A": [[0.28, 1.24, 7.42], [1.91, 3.86, 7.05], [3.41, 10.55, 7.69], [0.36, 3.75, 7.92], [4.25, 0.35, 8.37], [0.48, 5.65, 8.55], [2.21, 8.93, 8.79], [3.87, 8.0, 8.75], [0.66, 10.86, 9.2], [3.39, 1.17, 9.29], [1.04, 3.09, 9.81], [3.0, 4.51, 9.93], [1.58, 7.55, 10.08], [4.5, 6.62, 10.08], [2.77, 9.85, 10.38], [1.92, 3.96, 10.73], [2.27, 0.39, 11.06], [1.07, 5.04, 11.3], [4.0, 0.44, 11.88], [2.37, 3.08, 11.8], [0.14, 8.0, 12.68], [1.7, 10.61, 12.74], [3.4, 6.07, 13.17], [4.58, 10.69, 13.55], [4.24, 7.16, 13.76], [0.42, 1.23, 14.16], [2.28, 4.47, 14.32], [4.0, 3.67, 14.44], [0.72, 6.54, 14.54], [3.4, 7.99, 14.68], [1.1, 9.95, 15.38], [3.02, 0.17, 15.51], [1.7, 3.04, 15.61], [4.58, 2.25, 15.73], [2.72, 5.48, 15.89], [1.94, 10.78, 16.29], [2.28, 7.25, 16.51], [1.1, 0.64, 16.88], [4.0, 7.32, 17.31], [2.43, 9.93, 17.37], [0.14, 3.72, 18.13], [1.7, 6.33, 18.2], [3.4, 1.79, 18.62], [4.58, 6.4, 19.0], [4.24, 2.88, 19.21], [0.42, 8.17, 19.61], [2.28, 0.19, 19.77], [4.0, 10.61, 19.89], [0.72, 2.26, 19.99], [3.4, 3.71, 20.13], [1.1, 5.66, 20.83], [3.02, 7.11, 20.96], [1.7, 9.98, 21.06], [4.58, 9.19, 21.18], [2.72, 1.2, 21.34], [1.94, 6.5, 21.74], [2.28, 2.97, 21.96], [1.1, 7.58, 22.34], [4.0, 3.04, 22.76], [2.43, 5.65, 22.82], [0.03, 10.74, 23.58], [1.72, 2.06, 23.69], [3.2, 8.89, 24.14], [4.58, 2.17, 24.44], [4.07, 10.0, 24.72], [0.44, 3.97, 25.07], [2.15, 7.39, 25.27], [3.9, 6.48, 25.38], [0.55, 9.3, 25.48], [3.32, 10.87, 25.6], [1.21, 1.37, 26.57], [2.91, 3.04, 26.2], [1.58, 5.85, 26.6], [4.48, 5.06, 26.57], [2.54, 8.27, 26.91], [2.09, 2.34, 27.2], [1.48, 9.8, 27.84], [1.27, 3.38, 27.92], [3.34, 10.18, 28.38], [3.03, 1.72, 28.18], [4.36, 10.14, 40.95], [2.06, 0.33, 40.95], [1.37, 10.14, 38.79], [3.67, 0.33, 38.79], [2.99, 10.14, 36.63], [0.69, 0.33, 36.63], [0.0, 10.14, 34.46], [2.3, 0.33, 34.46], [1.62, 10.14, 32.3], [3.92, 0.33, 32.3], [3.23, 10.14, 30.13], [0.93, 0.33, 30.13], [4.36, 1.73, 40.95], [2.06, 3.13, 40.95], [1.37, 1.73, 38.79], [3.67, 3.13, 38.79], [2.99, 1.73, 36.63], [0.69, 3.13, 36.63], [0.0, 1.73, 34.46], [2.3, 3.13, 34.46], [1.62, 1.73, 32.3], [3.92, 3.13, 32.3], [3.23, 1.73, 30.13], [0.93, 3.13, 30.13], [4.36, 4.53, 40.95], [2.06, 5.94, 40.95], [1.37, 4.53, 38.79], [3.67, 5.94, 38.79], [2.99, 4.53, 36.63], [0.69, 5.94, 36.63], [0.0, 4.53, 34.46], [2.3, 5.94, 34.46], [1.62, 4.53, 32.3], [3.92, 5.94, 32.3], [3.23, 4.53, 30.13], [0.93, 5.94, 30.13], [4.36, 7.34, 40.95], [2.06, 8.74, 40.95], [1.37, 7.34, 38.79], [3.67, 8.74, 38.79], [2.99, 7.34, 36.63], [0.69, 8.74, 36.63], [0.0, 7.34, 34.46], [2.3, 8.74, 34.46], [1.62, 7.34, 32.3], [3.92, 8.74, 32.3], [3.23, 7.34, 30.13], [0.93, 8.74, 30.13]], "relaxed_positions_A": [[0.28, 1.24, 7.42], [1.91, 3.86, 7.05], [3.41, 10.55, 7.69], [0.36, 3.75, 7.92], [4.25, 0.35, 8.37], [0.48, 5.65, 8.55], [2.21, 8.93, 8.79], [3.87, 8.0, 8.75], [0.66, 10.86, 9.2], [3.39, 1.17, 9.29], [1.04, 3.09, 9.81], [3.0, 4.51, 9.93], [1.58, 7.55, 10.08], [4.5, 6.62, 10.08], [2.77, 9.85, 10.38], [1.92, 3.96, 10.73], [2.27, 0.39, 11.06], [1.07, 5.04, 11.3], [4.0, 0.44, 11.88], [2.37, 3.08, 11.8], [0.14, 8.0, 12.68], [1.7, 10.61, 12.74], [3.4, 6.07, 13.17], [4.58, 10.69, 13.55], [4.24, 7.16, 13.76], [0.42, 1.23, 14.16], [2.28, 4.47, 14.32], [4.0, 3.67, 14.44], [0.72, 6.54, 14.54], [3.4, 7.99, 14.68], [1.1, 9.95, 15.38], [3.02, 0.17, 15.51], [1.7, 3.04, 15.61], [4.58, 2.25, 15.73], [2.72, 5.48, 15.89], [1.94, 10.78, 16.29], [2.28, 7.25, 16.51], [1.1, 0.64, 16.88], [4.0, 7.32, 17.31], [2.43, 9.93, 17.37], [0.14, 3.72, 18.13], [1.7, 6.33, 18.2], [3.4, 1.79, 18.62], [4.58, 6.4, 19.0], [4.24, 2.88, 19.21], [0.42, 8.17, 19.61], [2.28, 0.19, 19.77], [4.0, 10.61, 19.89], [0.72, 2.26, 19.99], [3.4, 3.71, 20.13], [1.1, 5.66, 20.83], [3.02, 7.11, 20.96], [1.7, 9.98, 21.06], [4.58, 9.19, 21.18], [2.72, 1.2, 21.34], [1.94, 6.5, 21.74], [2.28, 2.97, 21.96], [1.1, 7.58, 22.34], [4.0, 3.04, 22.76], [2.43, 5.65, 22.82], [0.1, 10.62, 23.51], [1.72, 2.06, 23.66], [3.24, 8.79, 24.08], [4.59, 2.18, 24.45], [4.12, 9.9, 24.66], [0.45, 3.97, 25.05], [2.16, 7.34, 25.22], [3.87, 6.4, 25.33], [0.59, 9.2, 25.45], [3.35, 10.78, 25.51], [1.2, 1.42, 26.46], [2.9, 3.11, 26.15], [1.56, 5.87, 26.61], [4.48, 5.05, 26.56], [2.62, 8.22, 26.85], [2.08, 2.38, 27.13], [1.72, 9.73, 27.8], [1.23, 3.38, 27.87], [3.51, 10.21, 28.31], [2.98, 1.72, 28.1], [4.36, 10.22, 41.01], [2.06, 0.41, 41.01], [1.37, 10.22, 38.85], [3.67, 0.41, 38.85], [2.99, 10.22, 36.68], [0.69, 0.41, 36.68], [0.09, 10.23, 34.47], [2.37, 0.41, 34.52], [1.64, 10.2, 32.4], [3.91, 0.41, 32.31], [3.45, 10.21, 30.15], [1.15, 0.41, 30.3], [4.36, 1.81, 41.01], [2.06, 3.21, 41.01], [1.37, 1.81, 38.85], [3.67, 3.21, 38.85], [2.99, 1.81, 36.68], [0.69, 3.21, 36.68], [0.08, 1.82, 34.47], [2.38, 3.22, 34.53], [1.64, 1.87, 32.37], [3.95, 3.2, 32.32], [3.36, 1.8, 30.06], [1.01, 3.24, 30.19], [4.36, 4.61, 41.01], [2.06, 6.02, 41.01], [1.37, 4.61, 38.85], [3.67, 6.02, 38.85], [2.99, 4.61, 36.68], [0.69, 6.02, 36.68], [0.09, 4.61, 34.48], [2.38, 6.02, 34.52], [1.68, 4.61, 32.31], [3.98, 6.02, 32.35], [3.3, 4.67, 30.27], [1.07, 6.04, 30.17], [4.36, 7.42, 41.01], [2.06, 8.82, 41.01], [1.37, 7.42, 38.85], [3.67, 8.82, 38.85], [2.99, 7.42, 36.68], [0.69, 8.82, 36.68], [0.11, 7.41, 34.48], [2.39, 8.82, 34.53], [1.68, 7.4, 32.34], [3.99, 8.81, 32.32], [3.34, 7.43, 30.18], [1.11, 8.79, 30.12]], "largest_force_eV_per_A": 0.185}, "run_times": ["structure search with the learned potential PET-MAD and D3 (128 atoms): 627 s on 16 vCPUs (AMD EPYC).", "r²SCAN+rVV10 potentials and edges of a bulk crystal in our DFT code (20 atoms): 8 s on 16 vCPUs (AMD EPYC).", "HSE06 band edges of a bulk crystal in our DFT code (20 atoms): 12 s on 16 vCPUs (Intel Xeon).", "r²SCAN+rVV10 relaxation of a slab in our DFT code, 4 runs (48 to 128 atoms): 101 to 3,977 s each on 16 vCPUs (AMD EPYC, Intel Xeon).", "r²SCAN+rVV10 single point of a slab in our DFT code (128 atoms): 414 s on 60 vCPUs (AMD EPYC).", "r²SCAN+rVV10 single point of a slab in our DFT code, 2 runs (48 to 80 atoms): 41 to 99 s each on 16 vCPUs (AMD EPYC, Intel Xeon)."]}